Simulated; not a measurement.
{"formula": "Sr3TcN3", "space_group": "R-3", "property": "orbital make-up of the electronic states", "method": {"name": "r²SCAN, with Löwdin's projections of the states", "program": "our DFT code", "known_error": "In our tests on 61 crystals, our DFT code and VASP agreed within 0.05 eV on a centre and 1 point on a share nine times in ten, but another choice of orbitals often changes a share by 10 to 60% of itself, and typically moves a centre by 0.1 eV, or by 0.3 for an early metal's d and 0.7 for a metal's p."}, "notes": ["Our DFT code projects the states on free atoms' orbitals, made orthogonal by Löwdin's method, and our own script averages over energy, so counts and shares are approximate.", "A shell's centre is the mean energy of the middle 80% of its filled states, over all its element's atoms, and its marks are the means around their 10% and 90% points. Its count includes its share of the bonds, so a formally empty shell has one too.", "What a shell has below the lowest energy that is counted, as in the 2s bands of N, O and F, is left out, so its count can be short.", "Energies are from the Fermi level, and states are counted down to −12 eV. A shell may have gaps between its marks, so its centre is a mean and needn't be a level. Weight in a distant band can pull a mark far out, and the centre too.", "Densities of states are of both spins, and are converged to about 5%, except beside narrow peaks and in dips. Those at the Fermi level are averaged over about 0.1 eV, so beside a steep edge they take in its tail.", "The rest of the states lies in shells that aren't named, such as most elements' outer s, or in no orbital, as between the atoms. Most metals' empty p shells aren't projected on, so their neighbours' counts and shares take in part of that weight.", "The empty d shell of Sr is projected on for the shares, and not for the counts.", "The d shell of Sr is wide enough to take in part of the neighbours' states, so its weight at the Fermi level can be too high."], "caution": "The crystal's structure or ground state is in some doubt; see the notes after the results.", "structure": {"cell": {"a": 9.597, "c": 10.021}, "sites": [["Sr", "18f", 0.0511, 0.2705, 0.1608], ["Tc", "6c", 0, 0, 0.3817], ["N", "18f", 0.0392, 0.2028, 0.6795]], "relaxed_in": "r²SCAN", "starting_structure": "a guess, made by putting other elements into another crystal's structure, and relaxing or resizing it with learned potentials"}, "values": {"filled_shells": {"Tc 4d": {"electrons_per_atom": 5.3, "centre_eV": -4.8, "lower_mark_eV": -5.8, "upper_mark_eV": -1.5}, "N 2p": {"electrons_per_atom": 4.4, "centre_eV": -4.0, "lower_mark_eV": -5.6, "upper_mark_eV": -2.2}}, "states_at_the_fermi_level_per_eV_per_atom": 0.15, "mean_states_per_eV_per_atom_in_ranges_from_the_fermi_level": {"−1.5 to 0 eV": 0.29, "−0.3 to 0 eV": 0.25, "0 to 0.3 eV": 0.47, "0 to 1.5 eV": 0.48}, "shares_at_the_fermi_level_percent": {"Sr 4d": 43, "Tc 4d": 27, "N 2p": 16, "the rest": 14}, "states_at_the_fermi_level_per_eV_per_atom_of_its_element": {"Sr 4d": 0.15, "Tc 4d": 0.28, "N 2p": 0.054}}, "ground_state": {"method": "r²SCAN", "program": "our DFT code", "energy_above_hull_meV_per_atom": 0, "magnetic_order": "none"}, "notes_on_the_results": {"notes": ["Within 1.5 eV of the Fermi level the density of states, per eV and atom and averaged over about 0.1 eV, is highest (0.85) at −1.10 eV. It stays above half of that from −1.28 to −0.98 eV. Unaveraged, it is under 0.002, as in a gap or a very light band, from about −2.58 to −1.33 eV.", "The remaining notes are on the crystal's structure and ground state.", "The ground state's bands, in r²SCAN, touch or overlap only slightly, and that functional can close a real gap."]}, "run_times": {"this_property": ["Our DFT code, r²SCAN single point with density of states, 2 runs (14 atoms, 6×6×6 k-mesh, 11×11×11 k-mesh for the density of states): 19 to 22 s each on 16 vCPUs (AMD EPYC).", "Of these, the runs added for the analysis of the shells (methods run: r²SCAN) used 5.1 vCPU-minutes.", "Of these, the runs added for the analysis of the Fermi level (methods run: r²SCAN) used 5.9 vCPU-minutes.", "A calculation may also rest on runs that weren't added for it."]}}